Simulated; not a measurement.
{"series": "Thermal ALD from Ti(N(CH3)2)2Cl2 and Si3H8", "what_changes": "the film or its face", "about": "These values are gathered from the members' own records, and the series may have further members that aren't given here. A pair of members is compared in the methods that have both. The methods disagree on it if two put it in opposite orders, each by more than any stated margin, and it's otherwise too close to tell if one is within that margin. Signs are counted likewise. A percentage is null where the mean size is within the margin. Agreement between methods doesn't show that they're right.", "quantities": [{"quantity": "the lowest temperature at which the precursor by itself goes on depositing its metal, or a carbide, nitride, oxide or phosphide of it, in K", "methods_and_checks": ["Our own mean-field simulations of thermal ALD on one face of the film, every 25 °C from 50 to 650 °C, with rate constants from plane-wave DFT: rev-vdW-DF2's structures and vibrations, and each functional's single points. Doses are 10 Pa of the precursor for 2 s and 100 Pa of each co-reactant for 10 s. optB88-vdW is close kin to rev-vdW-DF2, and RPBE has no dispersion, which can give a molecule a false barrier to landing. The model has only the film's own surface and buries free carbon only where a quantity says so, so it can miss the decomposition that ends a real window. It assumes that by-products never return, so that an uphill cycle can run, that a dose of Si or B limits itself, and that just one layer of a compound film can react in a cycle, and mixes freely. It also assumes that H and a co-reactant's own species don't crowd the precursor's, though in DFT's layers they do. Many windows rest on that, so a note gives rev-vdW-DF2's value with shared crowding where it differs. Each cycle has its own list of steps, whose choice can change a carbon-bearing precursor's growth hundreds of times, and decide whether there is any. A full layer can jam, since a step's products need their whole size in it, which can give a false lack of growth. Growth can be very sensitive to those sizes: making one residue 7% smaller cut one cycle's a hundredfold, and giving fragments that differ only in H their own sizes, in place of one, moved some onsets by over 200 K, in several functionals alike. Growth counts as the film's where it's near its composition, the precursor doesn't go on depositing with its residues, and no one foreign solid stays favoured, with over one atom a nm² of its foreign elements on the face, through all the doses (in unlimited growth, the precursor's) of the last cycle, or of most of the last ones where they swing. One usually is after some dose, so a real film may be impure. Growth doesn't count as self-limited where a longer dose of the precursor, or of a co-reactant with Al or Zn, was found to raise the deposit steeply, to several layers. All four functionals put every checked deposition from a halide, a carbonyl or RuO4 too far uphill, by about half of its enthalpy's mean size, so a lack of growth, or etching, may be false even where they agree. This model missed our pass mark against published processes (70% of each outcome right, and temperatures within 50 K, better than guessing their median and 75% in order). So did an earlier version, whose cases guided its changes. It ran at its own doses, on flat faces, and is fitted to no case, but wasn't built blind to any. Growth counted, self-limited or not, at any temperature that the paper tried, unless one foreign solid stayed favoured. The figures are rev-vdW-DF2's. Its new cases are too few for a pass. Of 6 processes that grew the metal, it grew it in 3, but all of those are just old cases with one more dose. In 6 that grew an oxide or a nitride, it grew no metal, but nothing else either. For 7 precursors, its temperatures of decomposition were a mean 219 K from the published ones (42% of the absolute temperature; +162 K with its sign), or 120 K (23%; +40 K) if their carbon can become graphite, against 85 K for guessing their median. Many of the published ones are only upper bounds, and one is disputed. On the old cases, which are no test of the changes, it grew the metal in 19 of the 24 that did (RPBE in 4, and rev-vdW-DF2 in 2 if every adsorbate crowds every other), and wrongly in 3 of the 11 that didn't. It was off by 78 K (16%; +58 K) in 18 lowest reported temperatures of growth, against 47 K for guessing, and by 267 K (50%; +255 K) in 8 of decomposition, or 126 K (24%; +37 K) with graphite, against 86 K. Temperatures outside 50 to 650 °C count as those ends, and without graphite 9 of the 15 precursors didn't decompose below 650 °C. Most of the processes that grew the metal burn the ligands of Ru, Rh or Ir, and none confirms the model's growth from a chloride, or of a silicide or an aluminide. The model also missed our pass mark on published processes for Co, Cu, Ni, Pt, W and four nitrides, with no silicide or aluminide among them. They were listed beforehand, but the model was then changed after runs on closely related cycles, and a few weren't calculated. In rev-vdW-DF2 it grew the metal in 13 of 15 that did (7 if every adsorbate crowds every other, and 4 in RPBE), though two of those were only a Cu precursor's own decomposition. The count stayed at 13 until more of nitrogen's steps were added, which made it 14, but that came after these results had been seen, so the gain is no test. It grew the metal in just 2 of 12 more that had been set aside as poorer tests. It grew a conducting nitride in 2 of 10 that did, and only from 450 °C. Of 28 that gave an oxide, another nitride or nothing, it wrongly grew the conductor in 11 (4 with that crowding), and nothing in 14. With O₂ or O₃ as the only co-reactant, all 12 processes of Co, Cu, Ni and W really gave oxides, but it gave the metal in 7. It was off by a mean 122 K (23% of the absolute temperature; +89 K with its sign) in 11 lowest reported temperatures of growth, most of all on the nitrides, against 79 K for guessing their median. In 11 temperatures of decomposition, many only bounds and none on Cu or Ni, it was off by 264 K (51%; +264 K), or 135 K (26%; +84 K) with graphite, against 66 K. Those figures count as 650 °C the 2 that didn't grow below that, and the 7 that didn't decompose (1 with graphite)."], "members": [{"member": "C49-TiSi₂(021)", "note": "No temperature can be given in RPBE. With shared crowding, 798 K. Any metal from the precursor by itself grows at this compound face's rates, though it would soon cover the face, so such growth may be false. The precursor's carbon has no sink in the model's main runs, so any that stays shuts the face, and limits the growth by assumption. A lack of deposition by the precursor alone, or a window's upper end, is therefore no sign that it's stable. In the other limit, if its carbon can also become graphite with no barrier, which may be too easy, the precursor alone first goes on depositing at 175 °C in rev-vdW-DF2. Only bare C atoms and chains become graphite, so any other fragments can jam the face, and delay that by over 100 K.", "rev-vdW-DF2": 548.0, "r²SCAN+rVV10": 598.0, "optB88-vdW": 548.0}, {"member": "C54-TiSi₂(111)", "note": "No temperature can be given in RPBE. Any metal from the precursor by itself grows at this compound face's rates, though it would soon cover the face, so such growth may be false. The precursor's carbon has no sink in the model's main runs, so any that stays shuts the face, and limits the growth by assumption. A lack of deposition by the precursor alone, or a window's upper end, is therefore no sign that it's stable. In the other limit, if its carbon can also become graphite with no barrier, which may be too easy, the precursor alone first goes on depositing at 225 °C in rev-vdW-DF2. Only bare C atoms and chains become graphite, so any other fragments can jam the face, and delay that by over 100 K. Near or below the simulated amounts of C*, DFT's layers rebuild the face or react, so their saturation is unsure, and a real face may go on reacting.", "rev-vdW-DF2": 523.0, "r²SCAN+rVV10": 573.0, "optB88-vdW": 548.0}, {"member": "C54-TiSi₂(131)", "note": "No temperature can be given in RPBE. With shared crowding, 823 K. Any metal from the precursor by itself grows at this compound face's rates, though it would soon cover the face, so such growth may be false. The precursor's carbon has no sink in the model's main runs, so any that stays shuts the face, and limits the growth by assumption. A lack of deposition by the precursor alone, or a window's upper end, is therefore no sign that it's stable. In the other limit, if its carbon can also become graphite with no barrier, which may be too easy, the precursor alone first goes on depositing at 500 °C in rev-vdW-DF2. Only bare C atoms and chains become graphite, so any other fragments can jam the face, and delay that by over 100 K.", "rev-vdW-DF2": 773.0, "r²SCAN+rVV10": 848.0, "optB88-vdW": 823.0}, {"member": "Ti₅Si₃(0001)", "note": "With shared crowding, 598 K. Any metal from the precursor by itself grows at this compound face's rates, though it would soon cover the face, so such growth may be false. The precursor's carbon has no sink in the model's main runs, so any that stays shuts the face, and limits the growth by assumption. A lack of deposition by the precursor alone, or a window's upper end, is therefore no sign that it's stable. In the other limit, if its carbon can also become graphite with no barrier, which may be too easy, the precursor alone first goes on depositing at 300 °C in rev-vdW-DF2. Only bare C atoms and chains become graphite, so any other fragments can jam the face, and delay that by over 100 K.", "rev-vdW-DF2": 573.0, "r²SCAN+rVV10": 623.0, "optB88-vdW": 598.0, "RPBE": 673.0}], "agreement": {"margin": 25.0, "all methods but RPBE": {"on_each_member's_sign": {"agree": 4, "disagree": 0}, "on_each_pair's_order": {"agree": 4, "disagree": 0, "too_close_to_tell": 2}}, "all methods": {"on_each_member's_sign": {"agree": 4, "disagree": 0}, "on_each_pair's_order": {"agree": 4, "disagree": 0, "too_close_to_tell": 2}}, "r²SCAN+rVV10 against rev-vdW-DF2": {"on_each_member's_sign": {"agree": 4, "disagree": 0}, "on_each_pair's_order": {"agree": 4, "disagree": 0, "too_close_to_tell": 2}, "mean_difference": 56.2, "mean_absolute_difference_as_percent_of_the_mean_size": 9.3, "mean_absolute_difference_in_changes_between_members_as_percent_of_their_mean_size": 9.7}, "optB88-vdW against rev-vdW-DF2": {"on_each_member's_sign": {"agree": 4, "disagree": 0}, "on_each_pair's_order": {"agree": 4, "disagree": 0, "too_close_to_tell": 2}, "mean_difference": 25.0, "mean_absolute_difference_as_percent_of_the_mean_size": 4.1, "mean_absolute_difference_in_changes_between_members_as_percent_of_their_mean_size": 19.4}}}, {"quantity": "the lowest temperature at which one dose of the precursor by itself leaves a C atom a nm² in broken ligands, in K", "methods_and_checks": ["Our own mean-field simulations of thermal ALD on one face of the film, every 25 °C from 50 to 650 °C, with rate constants from plane-wave DFT: rev-vdW-DF2's structures and vibrations, and each functional's single points. Doses are 10 Pa of the precursor for 2 s and 100 Pa of each co-reactant for 10 s. optB88-vdW is close kin to rev-vdW-DF2, and RPBE has no dispersion, which can give a molecule a false barrier to landing. The model has only the film's own surface and buries free carbon only where a quantity says so, so it can miss the decomposition that ends a real window. It assumes that by-products never return, so that an uphill cycle can run, that a dose of Si or B limits itself, and that just one layer of a compound film can react in a cycle, and mixes freely. It also assumes that H and a co-reactant's own species don't crowd the precursor's, though in DFT's layers they do. Many windows rest on that, so a note gives rev-vdW-DF2's value with shared crowding where it differs. Each cycle has its own list of steps, whose choice can change a carbon-bearing precursor's growth hundreds of times, and decide whether there is any. A full layer can jam, since a step's products need their whole size in it, which can give a false lack of growth. Growth can be very sensitive to those sizes: making one residue 7% smaller cut one cycle's a hundredfold, and giving fragments that differ only in H their own sizes, in place of one, moved some onsets by over 200 K, in several functionals alike. Growth counts as the film's where it's near its composition, the precursor doesn't go on depositing with its residues, and no one foreign solid stays favoured, with over one atom a nm² of its foreign elements on the face, through all the doses (in unlimited growth, the precursor's) of the last cycle, or of most of the last ones where they swing. One usually is after some dose, so a real film may be impure. Growth doesn't count as self-limited where a longer dose of the precursor, or of a co-reactant with Al or Zn, was found to raise the deposit steeply, to several layers. All four functionals put every checked deposition from a halide, a carbonyl or RuO4 too far uphill, by about half of its enthalpy's mean size, so a lack of growth, or etching, may be false even where they agree. This model missed our pass mark against published processes (70% of each outcome right, and temperatures within 50 K, better than guessing their median and 75% in order). So did an earlier version, whose cases guided its changes. It ran at its own doses, on flat faces, and is fitted to no case, but wasn't built blind to any. Growth counted, self-limited or not, at any temperature that the paper tried, unless one foreign solid stayed favoured. The figures are rev-vdW-DF2's. Its new cases are too few for a pass. Of 6 processes that grew the metal, it grew it in 3, but all of those are just old cases with one more dose. In 6 that grew an oxide or a nitride, it grew no metal, but nothing else either. For 7 precursors, its temperatures of decomposition were a mean 219 K from the published ones (42% of the absolute temperature; +162 K with its sign), or 120 K (23%; +40 K) if their carbon can become graphite, against 85 K for guessing their median. Many of the published ones are only upper bounds, and one is disputed. On the old cases, which are no test of the changes, it grew the metal in 19 of the 24 that did (RPBE in 4, and rev-vdW-DF2 in 2 if every adsorbate crowds every other), and wrongly in 3 of the 11 that didn't. It was off by 78 K (16%; +58 K) in 18 lowest reported temperatures of growth, against 47 K for guessing, and by 267 K (50%; +255 K) in 8 of decomposition, or 126 K (24%; +37 K) with graphite, against 86 K. Temperatures outside 50 to 650 °C count as those ends, and without graphite 9 of the 15 precursors didn't decompose below 650 °C. Most of the processes that grew the metal burn the ligands of Ru, Rh or Ir, and none confirms the model's growth from a chloride, or of a silicide or an aluminide. The model also missed our pass mark on published processes for Co, Cu, Ni, Pt, W and four nitrides, with no silicide or aluminide among them. They were listed beforehand, but the model was then changed after runs on closely related cycles, and a few weren't calculated. In rev-vdW-DF2 it grew the metal in 13 of 15 that did (7 if every adsorbate crowds every other, and 4 in RPBE), though two of those were only a Cu precursor's own decomposition. The count stayed at 13 until more of nitrogen's steps were added, which made it 14, but that came after these results had been seen, so the gain is no test. It grew the metal in just 2 of 12 more that had been set aside as poorer tests. It grew a conducting nitride in 2 of 10 that did, and only from 450 °C. Of 28 that gave an oxide, another nitride or nothing, it wrongly grew the conductor in 11 (4 with that crowding), and nothing in 14. With O₂ or O₃ as the only co-reactant, all 12 processes of Co, Cu, Ni and W really gave oxides, but it gave the metal in 7. It was off by a mean 122 K (23% of the absolute temperature; +89 K with its sign) in 11 lowest reported temperatures of growth, most of all on the nitrides, against 79 K for guessing their median. In 11 temperatures of decomposition, many only bounds and none on Cu or Ni, it was off by 264 K (51%; +264 K), or 135 K (26%; +84 K) with graphite, against 66 K. Those figures count as 650 °C the 2 that didn't grow below that, and the 7 that didn't decompose (1 with graphite)."], "members": [{"member": "C49-TiSi₂(021)", "note": "None up to 923 K in RPBE. Perhaps lower in rev-vdW-DF2, r²SCAN+rVV10 and optB88-vdW. Any metal from the precursor by itself grows at this compound face's rates, though it would soon cover the face, so such growth may be false. The precursor's carbon has no sink in the model's main runs, so any that stays shuts the face, and limits the growth by assumption. A lack of deposition by the precursor alone, or a window's upper end, is therefore no sign that it's stable. In the other limit, if its carbon can also become graphite with no barrier, which may be too easy, the precursor alone first goes on depositing at 175 °C in rev-vdW-DF2. Only bare C atoms and chains become graphite, so any other fragments can jam the face, and delay that by over 100 K.", "rev-vdW-DF2": 323.0, "r²SCAN+rVV10": 323.0, "optB88-vdW": 323.0}, {"member": "C54-TiSi₂(111)", "note": "None up to 923 K in RPBE. With shared crowding, 398 K. Any metal from the precursor by itself grows at this compound face's rates, though it would soon cover the face, so such growth may be false. The precursor's carbon has no sink in the model's main runs, so any that stays shuts the face, and limits the growth by assumption. A lack of deposition by the precursor alone, or a window's upper end, is therefore no sign that it's stable. In the other limit, if its carbon can also become graphite with no barrier, which may be too easy, the precursor alone first goes on depositing at 225 °C in rev-vdW-DF2. Only bare C atoms and chains become graphite, so any other fragments can jam the face, and delay that by over 100 K. Near or below the simulated amounts of C*, DFT's layers rebuild the face or react, so their saturation is unsure, and a real face may go on reacting.", "rev-vdW-DF2": 373.0, "r²SCAN+rVV10": 423.0, "optB88-vdW": 423.0}, {"member": "C54-TiSi₂(131)", "note": "Perhaps lower in rev-vdW-DF2, r²SCAN+rVV10, optB88-vdW and RPBE. Any metal from the precursor by itself grows at this compound face's rates, though it would soon cover the face, so such growth may be false. The precursor's carbon has no sink in the model's main runs, so any that stays shuts the face, and limits the growth by assumption. A lack of deposition by the precursor alone, or a window's upper end, is therefore no sign that it's stable. In the other limit, if its carbon can also become graphite with no barrier, which may be too easy, the precursor alone first goes on depositing at 500 °C in rev-vdW-DF2. Only bare C atoms and chains become graphite, so any other fragments can jam the face, and delay that by over 100 K.", "rev-vdW-DF2": 323.0, "r²SCAN+rVV10": 323.0, "optB88-vdW": 323.0, "RPBE": 323.0}, {"member": "Ti₅Si₃(0001)", "note": "Perhaps lower in rev-vdW-DF2, r²SCAN+rVV10, optB88-vdW and RPBE. Any metal from the precursor by itself grows at this compound face's rates, though it would soon cover the face, so such growth may be false. The precursor's carbon has no sink in the model's main runs, so any that stays shuts the face, and limits the growth by assumption. A lack of deposition by the precursor alone, or a window's upper end, is therefore no sign that it's stable. In the other limit, if its carbon can also become graphite with no barrier, which may be too easy, the precursor alone first goes on depositing at 300 °C in rev-vdW-DF2. Only bare C atoms and chains become graphite, so any other fragments can jam the face, and delay that by over 100 K.", "rev-vdW-DF2": 323.0, "r²SCAN+rVV10": 323.0, "optB88-vdW": 323.0, "RPBE": 323.0}], "agreement": {"margin": 25.0, "all methods but RPBE": {"on_each_member's_sign": {"agree": 4, "disagree": 0}, "on_each_pair's_order": {"agree": 3, "disagree": 0, "too_close_to_tell": 3}}, "all methods": {"on_each_member's_sign": {"agree": 4, "disagree": 0}, "on_each_pair's_order": {"agree": 3, "disagree": 0, "too_close_to_tell": 3}}, "r²SCAN+rVV10 against rev-vdW-DF2": {"on_each_member's_sign": {"agree": 4, "disagree": 0}, "on_each_pair's_order": {"agree": 3, "disagree": 0, "too_close_to_tell": 3}, "mean_difference": 12.5, "mean_absolute_difference_as_percent_of_the_mean_size": 3.7, "mean_absolute_difference_in_changes_between_members_as_percent_of_their_mean_size": null}, "optB88-vdW against rev-vdW-DF2": {"on_each_member's_sign": {"agree": 4, "disagree": 0}, "on_each_pair's_order": {"agree": 3, "disagree": 0, "too_close_to_tell": 3}, "mean_difference": 12.5, "mean_absolute_difference_as_percent_of_the_mean_size": 3.7, "mean_absolute_difference_in_changes_between_members_as_percent_of_their_mean_size": null}, "RPBE against rev-vdW-DF2": {"on_each_member's_sign": {"agree": 2, "disagree": 0}, "on_each_pair's_order": {"agree": 0, "disagree": 0, "too_close_to_tell": 1}, "mean_difference": 0.0, "mean_absolute_difference_as_percent_of_the_mean_size": 0.0, "mean_absolute_difference_in_changes_between_members_as_percent_of_their_mean_size": null}}}, {"quantity": "the lowest temperature at which the precursor by itself goes on depositing if its carbon can also become graphite with no barrier, in K", "methods_and_checks": ["Our own mean-field simulations of thermal ALD on one face of the film, every 25 °C from 50 to 650 °C, with rate constants from plane-wave DFT: rev-vdW-DF2's structures and vibrations, and each functional's single points. Doses are 10 Pa of the precursor for 2 s and 100 Pa of each co-reactant for 10 s. optB88-vdW is close kin to rev-vdW-DF2, and RPBE has no dispersion, which can give a molecule a false barrier to landing. The model has only the film's own surface and buries free carbon only where a quantity says so, so it can miss the decomposition that ends a real window. It assumes that by-products never return, so that an uphill cycle can run, that a dose of Si or B limits itself, and that just one layer of a compound film can react in a cycle, and mixes freely. It also assumes that H and a co-reactant's own species don't crowd the precursor's, though in DFT's layers they do. Many windows rest on that, so a note gives rev-vdW-DF2's value with shared crowding where it differs. Each cycle has its own list of steps, whose choice can change a carbon-bearing precursor's growth hundreds of times, and decide whether there is any. A full layer can jam, since a step's products need their whole size in it, which can give a false lack of growth. Growth can be very sensitive to those sizes: making one residue 7% smaller cut one cycle's a hundredfold, and giving fragments that differ only in H their own sizes, in place of one, moved some onsets by over 200 K, in several functionals alike. Growth counts as the film's where it's near its composition, the precursor doesn't go on depositing with its residues, and no one foreign solid stays favoured, with over one atom a nm² of its foreign elements on the face, through all the doses (in unlimited growth, the precursor's) of the last cycle, or of most of the last ones where they swing. One usually is after some dose, so a real film may be impure. Growth doesn't count as self-limited where a longer dose of the precursor, or of a co-reactant with Al or Zn, was found to raise the deposit steeply, to several layers. All four functionals put every checked deposition from a halide, a carbonyl or RuO4 too far uphill, by about half of its enthalpy's mean size, so a lack of growth, or etching, may be false even where they agree. This model missed our pass mark against published processes (70% of each outcome right, and temperatures within 50 K, better than guessing their median and 75% in order). So did an earlier version, whose cases guided its changes. It ran at its own doses, on flat faces, and is fitted to no case, but wasn't built blind to any. Growth counted, self-limited or not, at any temperature that the paper tried, unless one foreign solid stayed favoured. The figures are rev-vdW-DF2's. Its new cases are too few for a pass. Of 6 processes that grew the metal, it grew it in 3, but all of those are just old cases with one more dose. In 6 that grew an oxide or a nitride, it grew no metal, but nothing else either. For 7 precursors, its temperatures of decomposition were a mean 219 K from the published ones (42% of the absolute temperature; +162 K with its sign), or 120 K (23%; +40 K) if their carbon can become graphite, against 85 K for guessing their median. Many of the published ones are only upper bounds, and one is disputed. On the old cases, which are no test of the changes, it grew the metal in 19 of the 24 that did (RPBE in 4, and rev-vdW-DF2 in 2 if every adsorbate crowds every other), and wrongly in 3 of the 11 that didn't. It was off by 78 K (16%; +58 K) in 18 lowest reported temperatures of growth, against 47 K for guessing, and by 267 K (50%; +255 K) in 8 of decomposition, or 126 K (24%; +37 K) with graphite, against 86 K. Temperatures outside 50 to 650 °C count as those ends, and without graphite 9 of the 15 precursors didn't decompose below 650 °C. Most of the processes that grew the metal burn the ligands of Ru, Rh or Ir, and none confirms the model's growth from a chloride, or of a silicide or an aluminide. The model also missed our pass mark on published processes for Co, Cu, Ni, Pt, W and four nitrides, with no silicide or aluminide among them. They were listed beforehand, but the model was then changed after runs on closely related cycles, and a few weren't calculated. In rev-vdW-DF2 it grew the metal in 13 of 15 that did (7 if every adsorbate crowds every other, and 4 in RPBE), though two of those were only a Cu precursor's own decomposition. The count stayed at 13 until more of nitrogen's steps were added, which made it 14, but that came after these results had been seen, so the gain is no test. It grew the metal in just 2 of 12 more that had been set aside as poorer tests. It grew a conducting nitride in 2 of 10 that did, and only from 450 °C. Of 28 that gave an oxide, another nitride or nothing, it wrongly grew the conductor in 11 (4 with that crowding), and nothing in 14. With O₂ or O₃ as the only co-reactant, all 12 processes of Co, Cu, Ni and W really gave oxides, but it gave the metal in 7. It was off by a mean 122 K (23% of the absolute temperature; +89 K with its sign) in 11 lowest reported temperatures of growth, most of all on the nitrides, against 79 K for guessing their median. In 11 temperatures of decomposition, many only bounds and none on Cu or Ni, it was off by 264 K (51%; +264 K), or 135 K (26%; +84 K) with graphite, against 66 K. Those figures count as 650 °C the 2 that didn't grow below that, and the 7 that didn't decompose (1 with graphite)."], "members": [{"member": "C49-TiSi₂(021)", "note": "No temperature can be given in RPBE. With shared crowding, 798 K. Any metal from the precursor by itself grows at this compound face's rates, though it would soon cover the face, so such growth may be false. The precursor's carbon has no sink in the model's main runs, so any that stays shuts the face, and limits the growth by assumption. A lack of deposition by the precursor alone, or a window's upper end, is therefore no sign that it's stable. In the other limit, if its carbon can also become graphite with no barrier, which may be too easy, the precursor alone first goes on depositing at 175 °C in rev-vdW-DF2. Only bare C atoms and chains become graphite, so any other fragments can jam the face, and delay that by over 100 K.", "rev-vdW-DF2": 448.0, "r²SCAN+rVV10": 548.0, "optB88-vdW": 523.0}, {"member": "C54-TiSi₂(111)", "note": "No temperature can be given in RPBE. Any metal from the precursor by itself grows at this compound face's rates, though it would soon cover the face, so such growth may be false. The precursor's carbon has no sink in the model's main runs, so any that stays shuts the face, and limits the growth by assumption. A lack of deposition by the precursor alone, or a window's upper end, is therefore no sign that it's stable. In the other limit, if its carbon can also become graphite with no barrier, which may be too easy, the precursor alone first goes on depositing at 225 °C in rev-vdW-DF2. Only bare C atoms and chains become graphite, so any other fragments can jam the face, and delay that by over 100 K. Near or below the simulated amounts of C*, DFT's layers rebuild the face or react, so their saturation is unsure, and a real face may go on reacting.", "rev-vdW-DF2": 498.0, "r²SCAN+rVV10": 523.0, "optB88-vdW": 498.0}, {"member": "C54-TiSi₂(131)", "note": "No temperature can be given in RPBE. With shared crowding, 823 K. Any metal from the precursor by itself grows at this compound face's rates, though it would soon cover the face, so such growth may be false. The precursor's carbon has no sink in the model's main runs, so any that stays shuts the face, and limits the growth by assumption. A lack of deposition by the precursor alone, or a window's upper end, is therefore no sign that it's stable. In the other limit, if its carbon can also become graphite with no barrier, which may be too easy, the precursor alone first goes on depositing at 500 °C in rev-vdW-DF2. Only bare C atoms and chains become graphite, so any other fragments can jam the face, and delay that by over 100 K.", "rev-vdW-DF2": 773.0, "r²SCAN+rVV10": 773.0, "optB88-vdW": 823.0}, {"member": "Ti₅Si₃(0001)", "note": "With shared crowding, 598 K. Any metal from the precursor by itself grows at this compound face's rates, though it would soon cover the face, so such growth may be false. The precursor's carbon has no sink in the model's main runs, so any that stays shuts the face, and limits the growth by assumption. A lack of deposition by the precursor alone, or a window's upper end, is therefore no sign that it's stable. In the other limit, if its carbon can also become graphite with no barrier, which may be too easy, the precursor alone first goes on depositing at 300 °C in rev-vdW-DF2. Only bare C atoms and chains become graphite, so any other fragments can jam the face, and delay that by over 100 K.", "rev-vdW-DF2": 573.0, "r²SCAN+rVV10": 623.0, "optB88-vdW": 598.0, "RPBE": 673.0}], "agreement": {"margin": 25.0, "all methods but RPBE": {"on_each_member's_sign": {"agree": 4, "disagree": 0}, "on_each_pair's_order": {"agree": 5, "disagree": 0, "too_close_to_tell": 1}}, "all methods": {"on_each_member's_sign": {"agree": 4, "disagree": 0}, "on_each_pair's_order": {"agree": 5, "disagree": 0, "too_close_to_tell": 1}}, "r²SCAN+rVV10 against rev-vdW-DF2": {"on_each_member's_sign": {"agree": 4, "disagree": 0}, "on_each_pair's_order": {"agree": 5, "disagree": 0, "too_close_to_tell": 1}, "mean_difference": 43.8, "mean_absolute_difference_as_percent_of_the_mean_size": 7.6, "mean_absolute_difference_in_changes_between_members_as_percent_of_their_mean_size": 31.0}, "optB88-vdW against rev-vdW-DF2": {"on_each_member's_sign": {"agree": 4, "disagree": 0}, "on_each_pair's_order": {"agree": 5, "disagree": 0, "too_close_to_tell": 1}, "mean_difference": 37.5, "mean_absolute_difference_as_percent_of_the_mean_size": 6.5, "mean_absolute_difference_in_changes_between_members_as_percent_of_their_mean_size": 23.8}}}, {"quantity": "the width of the film's window of self-limited growth up to 400 °C, in K (25 for each temperature in it)", "methods_and_checks": ["Our own mean-field simulations of thermal ALD on one face of the film, every 25 °C from 50 to 650 °C, with rate constants from plane-wave DFT: rev-vdW-DF2's structures and vibrations, and each functional's single points. Doses are 10 Pa of the precursor for 2 s and 100 Pa of each co-reactant for 10 s. optB88-vdW is close kin to rev-vdW-DF2, and RPBE has no dispersion, which can give a molecule a false barrier to landing. The model has only the film's own surface and buries free carbon only where a quantity says so, so it can miss the decomposition that ends a real window. It assumes that by-products never return, so that an uphill cycle can run, that a dose of Si or B limits itself, and that just one layer of a compound film can react in a cycle, and mixes freely. It also assumes that H and a co-reactant's own species don't crowd the precursor's, though in DFT's layers they do. Many windows rest on that, so a note gives rev-vdW-DF2's value with shared crowding where it differs. Each cycle has its own list of steps, whose choice can change a carbon-bearing precursor's growth hundreds of times, and decide whether there is any. A full layer can jam, since a step's products need their whole size in it, which can give a false lack of growth. Growth can be very sensitive to those sizes: making one residue 7% smaller cut one cycle's a hundredfold, and giving fragments that differ only in H their own sizes, in place of one, moved some onsets by over 200 K, in several functionals alike. Growth counts as the film's where it's near its composition, the precursor doesn't go on depositing with its residues, and no one foreign solid stays favoured, with over one atom a nm² of its foreign elements on the face, through all the doses (in unlimited growth, the precursor's) of the last cycle, or of most of the last ones where they swing. One usually is after some dose, so a real film may be impure. Growth doesn't count as self-limited where a longer dose of the precursor, or of a co-reactant with Al or Zn, was found to raise the deposit steeply, to several layers. All four functionals put every checked deposition from a halide, a carbonyl or RuO4 too far uphill, by about half of its enthalpy's mean size, so a lack of growth, or etching, may be false even where they agree. This model missed our pass mark against published processes (70% of each outcome right, and temperatures within 50 K, better than guessing their median and 75% in order). So did an earlier version, whose cases guided its changes. It ran at its own doses, on flat faces, and is fitted to no case, but wasn't built blind to any. Growth counted, self-limited or not, at any temperature that the paper tried, unless one foreign solid stayed favoured. The figures are rev-vdW-DF2's. Its new cases are too few for a pass. Of 6 processes that grew the metal, it grew it in 3, but all of those are just old cases with one more dose. In 6 that grew an oxide or a nitride, it grew no metal, but nothing else either. For 7 precursors, its temperatures of decomposition were a mean 219 K from the published ones (42% of the absolute temperature; +162 K with its sign), or 120 K (23%; +40 K) if their carbon can become graphite, against 85 K for guessing their median. Many of the published ones are only upper bounds, and one is disputed. On the old cases, which are no test of the changes, it grew the metal in 19 of the 24 that did (RPBE in 4, and rev-vdW-DF2 in 2 if every adsorbate crowds every other), and wrongly in 3 of the 11 that didn't. It was off by 78 K (16%; +58 K) in 18 lowest reported temperatures of growth, against 47 K for guessing, and by 267 K (50%; +255 K) in 8 of decomposition, or 126 K (24%; +37 K) with graphite, against 86 K. Temperatures outside 50 to 650 °C count as those ends, and without graphite 9 of the 15 precursors didn't decompose below 650 °C. Most of the processes that grew the metal burn the ligands of Ru, Rh or Ir, and none confirms the model's growth from a chloride, or of a silicide or an aluminide. The model also missed our pass mark on published processes for Co, Cu, Ni, Pt, W and four nitrides, with no silicide or aluminide among them. They were listed beforehand, but the model was then changed after runs on closely related cycles, and a few weren't calculated. In rev-vdW-DF2 it grew the metal in 13 of 15 that did (7 if every adsorbate crowds every other, and 4 in RPBE), though two of those were only a Cu precursor's own decomposition. The count stayed at 13 until more of nitrogen's steps were added, which made it 14, but that came after these results had been seen, so the gain is no test. It grew the metal in just 2 of 12 more that had been set aside as poorer tests. It grew a conducting nitride in 2 of 10 that did, and only from 450 °C. Of 28 that gave an oxide, another nitride or nothing, it wrongly grew the conductor in 11 (4 with that crowding), and nothing in 14. With O₂ or O₃ as the only co-reactant, all 12 processes of Co, Cu, Ni and W really gave oxides, but it gave the metal in 7. It was off by a mean 122 K (23% of the absolute temperature; +89 K with its sign) in 11 lowest reported temperatures of growth, most of all on the nitrides, against 79 K for guessing their median. In 11 temperatures of decomposition, many only bounds and none on Cu or Ni, it was off by 264 K (51%; +264 K), or 135 K (26%; +84 K) with graphite, against 66 K. Those figures count as 650 °C the 2 that didn't grow below that, and the 7 that didn't decompose (1 with graphite)."], "members": [{"member": "C49-TiSi₂(021)", "note": "Any metal from the precursor by itself grows at this compound face's rates, though it would soon cover the face, so such growth may be false. The precursor's carbon has no sink in the model's main runs, so any that stays shuts the face, and limits the growth by assumption. A lack of deposition by the precursor alone, or a window's upper end, is therefore no sign that it's stable. In the other limit, if its carbon can also become graphite with no barrier, which may be too easy, the precursor alone first goes on depositing at 175 °C in rev-vdW-DF2. Only bare C atoms and chains become graphite, so any other fragments can jam the face, and delay that by over 100 K. ", "rev-vdW-DF2": 0.0, "r²SCAN+rVV10": 0.0, "optB88-vdW": 0.0, "RPBE": 0.0}, {"member": "C54-TiSi₂(111)", "note": "Any metal from the precursor by itself grows at this compound face's rates, though it would soon cover the face, so such growth may be false. The precursor's carbon has no sink in the model's main runs, so any that stays shuts the face, and limits the growth by assumption. A lack of deposition by the precursor alone, or a window's upper end, is therefore no sign that it's stable. In the other limit, if its carbon can also become graphite with no barrier, which may be too easy, the precursor alone first goes on depositing at 225 °C in rev-vdW-DF2. Only bare C atoms and chains become graphite, so any other fragments can jam the face, and delay that by over 100 K. Near or below the simulated amounts of C* and Si*, DFT's layers rebuild the face or react, so their saturation is unsure, and a real face may go on reacting.", "rev-vdW-DF2": 0.0, "r²SCAN+rVV10": 0.0, "optB88-vdW": 0.0, "RPBE": 0.0}, {"member": "C54-TiSi₂(131)", "note": "Any metal from the precursor by itself grows at this compound face's rates, though it would soon cover the face, so such growth may be false. The precursor's carbon has no sink in the model's main runs, so any that stays shuts the face, and limits the growth by assumption. A lack of deposition by the precursor alone, or a window's upper end, is therefore no sign that it's stable. In the other limit, if its carbon can also become graphite with no barrier, which may be too easy, the precursor alone first goes on depositing at 500 °C in rev-vdW-DF2. Only bare C atoms and chains become graphite, so any other fragments can jam the face, and delay that by over 100 K. ", "rev-vdW-DF2": 0.0, "r²SCAN+rVV10": 0.0, "optB88-vdW": 0.0, "RPBE": 0.0}, {"member": "Ti₅Si₃(0001)", "note": "Any metal from the precursor by itself grows at this compound face's rates, though it would soon cover the face, so such growth may be false. The precursor's carbon has no sink in the model's main runs, so any that stays shuts the face, and limits the growth by assumption. A lack of deposition by the precursor alone, or a window's upper end, is therefore no sign that it's stable. In the other limit, if its carbon can also become graphite with no barrier, which may be too easy, the precursor alone first goes on depositing at 300 °C in rev-vdW-DF2. Only bare C atoms and chains become graphite, so any other fragments can jam the face, and delay that by over 100 K.", "rev-vdW-DF2": 0.0, "r²SCAN+rVV10": 0.0, "optB88-vdW": 0.0, "RPBE": 0.0}], "agreement": {"margin": 25.0, "all methods but RPBE": {"on_each_member's_sign": {"agree": 0, "disagree": 0, "too_close_to_tell": 4}, "on_each_pair's_order": {"agree": 0, "disagree": 0, "too_close_to_tell": 6}}, "all methods": {"on_each_member's_sign": {"agree": 0, "disagree": 0, "too_close_to_tell": 4}, "on_each_pair's_order": {"agree": 0, "disagree": 0, "too_close_to_tell": 6}}, "r²SCAN+rVV10 against rev-vdW-DF2": {"on_each_member's_sign": {"agree": 0, "disagree": 0, "too_close_to_tell": 4}, "on_each_pair's_order": {"agree": 0, "disagree": 0, "too_close_to_tell": 6}, "mean_difference": 0.0, "mean_absolute_difference_as_percent_of_the_mean_size": null, "mean_absolute_difference_in_changes_between_members_as_percent_of_their_mean_size": null}, "optB88-vdW against rev-vdW-DF2": {"on_each_member's_sign": {"agree": 0, "disagree": 0, "too_close_to_tell": 4}, "on_each_pair's_order": {"agree": 0, "disagree": 0, "too_close_to_tell": 6}, "mean_difference": 0.0, "mean_absolute_difference_as_percent_of_the_mean_size": null, "mean_absolute_difference_in_changes_between_members_as_percent_of_their_mean_size": null}, "RPBE against rev-vdW-DF2": {"on_each_member's_sign": {"agree": 0, "disagree": 0, "too_close_to_tell": 4}, "on_each_pair's_order": {"agree": 0, "disagree": 0, "too_close_to_tell": 6}, "mean_difference": 0.0, "mean_absolute_difference_as_percent_of_the_mean_size": null, "mean_absolute_difference_in_changes_between_members_as_percent_of_their_mean_size": null}}}]}